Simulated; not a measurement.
{"reaction": "SiH(CH3)3 + CH3C(O)OH → SiH(CH3)2(OC(CH3)(O)) + CH4", "what": "Protolysis in the gas: the CH3C(O)O of CH3C(O)OH takes the place of CH3 on Si, and that leaves with its H.", "about": "One reaction of two uncharged molecules in the gas. The first is a precursor for atomic layer or chemical vapour deposition, a fragment of one or the product of its earlier exchanges, and the other a co-reactant, etchant, by-product or radical that it may meet. Such reactions run where doses overlap, and are only analogues of those on a surface. The reaction was listed by rule, so the same pair may react faster in another way, and its molecules may never have been made. Each is taken as a monomer, though some, such as BH3 and many of Al's, dimerise. Formulas show which atoms are joined, and no multiple bonds.", "method": {"program": "PySCF 2.15.1, in Gaussian basis sets with density fitting. Elements beyond Kr have scalar-relativistic core potentials, and lighter ones no relativity.", "search": "The learned potential OrbMol-v2 searched each molecule's shapes, conformers and spins. It sought the path from random guesses with the bonds half made, and by drawing the free molecules together, and followed each saddle down on both sides. Isomers of one complex are taken to interconvert freely.", "structures": "The lowest few forms of each molecule and the lowest path's saddles were relaxed in ωB97X-D3(BJ), in def2-TZVP with def2-SVP on C and H. So were that path's intermediates, and the reactants' complex and the deepest one where the potential binds them by over 34 kJ/mol, in one whole spin. That functional also gave the harmonic vibrations (by finite differences), the dipoles, the Mayer bond orders and the Hirshfeld charges, whose free atoms are spherical, spin-restricted Hartree–Fock ones.", "energies": "Single points on those structures in def2-TZVPD, with no counterpoise correction. ωB97M-V is the main method, and each molecule has the spin that is lowest in it. Open shells are unrestricted, and so is a singlet saddle, pair's complex or molecule with a partly filled d shell, where ωB97X-D3(BJ) finds that lower. Those states were tested for stability only in that functional, from which the others start. The d⁰ molecules of Cr, Ru and Os were tested too, unless a doubt says otherwise, but are taken as open shells only where all four functionals prefer that by 8 kJ/mol or more, since exact exchange favours it. Other singlet molecules are restricted and untested. r²SCAN has no exact exchange, and usually puts barriers too low. Spin–orbit coupling is left out, but for the levels of free O, OH and halogen atoms, which are from separate first-order PBE0 runs in our DFT code.", "CCSD(T)": "On restricted Hartree–Fock orbitals with a frozen core, in def2-TZVPP, plus MP2's change on going to def2-QZVPP. It isn't extrapolated to a complete basis. Transition metals' outer s and p shells, and the d shells of Ga to Br and In to I, are correlated in these valence bases with no counterpoise correction, which overbinds their saddles and complexes (by up to 26 kJ/mol, or 39%, in a few tests in MP2).", "thermal_terms": "Ideal gases at 1 bar, of rigid rotors with unscaled harmonic vibrations, each in one conformer. The entropy of modes under about 100 cm⁻¹ is damped by Grimme's formula. All the methods share these terms.", "rates": "Transition-state theory from the free reactants over each saddle, with Eckart's tunnelling. That is in series with their meeting, as hard spheres 5 Å across, and with the products' parting, by detailed balance with such a meeting (or for a single product, with its falling apart at kT/h). They're forward rates, in the limit of high pressure, with any complex in a steady state. An error of 10 kJ/mol changes one eightfold at 300 °C. The shared entropies' error can be tenfold too, and isn't in the spread."}, "known_errors": ["Against measurements on small molecules, ωB97M-V missed three of our five marks. Its reaction enthalpies are off by 7 kJ/mol on average (8%) in 27 cases with no transition metal, which passed, and by 20 (24%) in 14 with one, which missed. Its 16 rates of abstraction are off threefold on average, which passed. Its 12 other rates are off twentyfold, and their changes between like cases by 106%, which missed. The worst are its only two of transition metals: Ti(NMe2)4 with NH3 is ten million times too slow, for no known reason, and Fe(CO)4 with H2, which changes spin, 20,000 times too fast. Its 20 activation energies are off by 7 kJ/mol (42%), which missed. In that order CCSD(T), which lacks that Ti case, is off by 6%, 16%, elevenfold, eightfold and 21%. Four more cases have no calculated rate. Nearly all the rates are of silanes and germanes, and none is of Mo, W, Ru, Rh or Ir, nor of an exchange between centres, a silylation, an addition to an oxo or a transfer of O.", "In 47 random cases with a rate, most of them small, a separate search from other random starts gave one over ten times higher in 1 (2%), by 300,000 times, and over ten times lower in 2.", "DFT refines only the potential's lowest saddle for a stage, unless that fails. "], "molecules": {"SiH(CH3)3": {"spin": "singlet", "reacting_bonds": ["Si–C 1.87 Å, order 1.11"], "charges_e": ["Si +0.36"], "dipole_D": 0.64, "symmetry_number": 3}, "CH3C(O)OH": {"spin": "singlet", "reacting_bonds": ["H–O 0.97 Å, order 0.95"], "dipole_D": 1.77, "symmetry_number": 1}, "SiH(CH3)2(OC(CH3)(O))": {"spin": "singlet", "reacting_bonds": ["Si–O 1.70 Å, order 0.95; summed over that group's 2 donor atoms, 1.01"], "charges_e": ["Si +0.43"], "dipole_D": 1.04, "symmetry_number": 1}, "CH4": {"spin": "singlet", "reacting_bonds": ["H–C 1.10 Å, order 1.00"], "dipole_D": 0.0, "symmetry_number": 12}}, "reaction_enthalpy_at_298_K_kJ_mol": {"ωB97M-V": -103.0, "PW6B95-D3(BJ)": -104.3, "PBE0-D3(BJ)": -94.8, "r²SCAN-D4": -103.5, "CCSD(T)": -103.8, "range": "9.5 kJ/mol, 9% of their mean size", "signs": "agree"}, "of_which_zero_point_kJ_mol": -3.2, "reaction_entropy_at_298_K_J_mol_K": -24.6, "ωB97M-V_reaction_free_energy_at_1_bar_kJ_mol": {"100 °C": -93.4, "200 °C": -90.2, "300 °C": -87.0, "400 °C": -83.6}, "paths": [{"whole_spin": "singlet", "tries": 128, "path": "The lowest found. A lower one may exist.", "stages": [{"saddle_between": "the reactants' complex and the products' complex, by descents on the potential, whose saddle is like this one", "imaginary_mode_cm-1": "1246i", "enthalpy_over_the_free_reactants_at_298_K_kJ_mol": {"ωB97M-V": 152.9, "PW6B95-D3(BJ)": 152.5, "PBE0-D3(BJ)": 145.3, "r²SCAN-D4": 136.1, "CCSD(T)": 161.6, "range": "25.5 kJ/mol, 17% of their mean size", "signs": "agree"}, "of_which_zero_point_kJ_mol": -4.3, "entropy_at_298_K_J_mol_K": -172.7, "parting": ["Si–C 2.13 Å, order 0.67", "H–O 1.30 Å, order 0.41"], "forming": ["Si–O 2.03 Å, order 0.53; summed over that group's 2 donor atoms, 0.55", "H–C 1.35 Å, order 0.47"], "charge_on_the_first_reactants_atoms_e": 0.04, "structure_Å": "C 0.00 0.00 0.00; H -0.76 -0.10 0.79; H 0.68 0.84 0.24; H 0.60 -0.92 0.01; Si -0.77 0.29 -1.68; H 0.38 0.98 -2.39; C -0.37 -1.19 -3.16; H 0.42 -1.40 -2.42; H -0.74 -2.20 -3.40; H 0.10 -0.73 -4.03; C -2.05 1.64 -1.87; H -2.96 1.50 -1.26; H -2.35 1.75 -2.92; H -1.57 2.58 -1.57; C -4.42 -1.86 -1.45; H -4.89 -2.46 -2.24; H -4.26 -2.47 -0.54; H -5.10 -1.03 -1.19; C -3.13 -1.27 -1.92; O -2.23 -1.00 -1.08; O -2.97 -1.02 -3.16; H -1.68 -0.87 -3.16"}]}], "rates": {"°C": [100, 200, 300, 400], "log10_rate_constant_cm3_per_molecule_and_s": {"ωB97M-V": [-36.4, -32.0, -29.1, -27.0], "PW6B95-D3(BJ)": [-36.3, -31.9, -29.0, -26.9], "PBE0-D3(BJ)": [-35.3, -31.2, -28.4, -26.4], "r²SCAN-D4": [-34.1, -30.1, -27.5, -25.7], "CCSD(T)": [-37.6, -33.0, -29.8, -27.6], "range": [3.5, 2.9, 2.3, 1.9]}, "ωB97M-V_log10_chance_per_collision": [-27.0, -22.6, -19.7, -17.7], "ωB97M-V_limited_at_300_°C_by": "a saddle", "ωB97M-V_tunnelling_factor_at_the_highest_saddle": [3.3, 2.0, 1.6, 1.4]}, "run_times": ["search over shapes, conformers and spins, with the learned potential OrbMol-v2, 4 runs (5 to 17 atoms): 9 to 72 s each on 4 vCPUs (AMD EPYC, Intel Xeon).", "ωB97X-D3(BJ) relaxations and vibrations, and single points in four functionals, in PySCF, 3 runs (5 to 14 atoms): 15 to 213 s each on 4 vCPUs (AMD EPYC).", "ωB97X-D3(BJ) relaxations and vibrations, and single points in four functionals, in PySCF (17 atoms): 1,065 s on 8 vCPUs (Intel Xeon).", "search for a reaction's path, with the learned potential OrbMol-v2, 2 runs (22 atoms): 423 to 834 s each on 16 vCPUs (AMD EPYC, Intel Xeon).", "ωB97X-D3(BJ) saddle search and vibrations, and single points in four functionals, in PySCF (22 atoms): 1,267 s on 8 vCPUs (AMD EPYC).", "CCSD(T) in a triple-zeta basis, and MP2 in that and a quadruple-zeta one, in PySCF (22 atoms): 5,141 s on 32 vCPUs (Intel Xeon).", "CCSD(T) in a triple-zeta basis, and MP2 in that and a quadruple-zeta one, in PySCF, 2 runs (8 to 14 atoms): 94 to 525 s each on 8 vCPUs (AMD EPYC, Intel Xeon).", "CCSD(T) in a triple-zeta basis, and MP2 in that and a quadruple-zeta one, in PySCF (17 atoms): 2,536 s on 16 vCPUs (AMD EPYC).", "CCSD(T) in a triple-zeta basis, and MP2 in that and a quadruple-zeta one, in PySCF (5 atoms): 7 s on 4 vCPUs (AMD EPYC)."]}